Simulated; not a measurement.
{"series": "In clusters on α-cristobalite SiO₂(101) with 4.9 F per nm²", "what_changes": "the number of atoms", "about": "These values are gathered from the members' own records, and the series may have further members that aren't given here. A pair of members is compared in the methods that have both. The methods disagree on it if two put it in opposite orders, each by more than any stated margin, and it's otherwise too close to tell if one is within that margin. Signs are counted likewise. A percentage is null where the mean size is within the margin. Agreement between methods doesn't show that they're right.", "quantities": [{"quantity": "binding of the last atom, against a lone adatom, in eV", "methods_and_checks": ["Slab DFT in our DFT code, on the lowest flat and heaped clusters that a search with learned potentials and DFT found. Each semilocal method relaxed those, and any hybrid's or VASP's values are single points. A positive binding is a gain. One that breaks or much stretches a bond of the slab counts as reacted, and is used only where no other was found, or where most clusters react. A cluster is heaped if an atom sits on top of others, or stands over 1.2 Å above one and clearly further from the slab, so an upright one counts. Any other is called flat, and can be tilted, puckered or even three-dimensional. Either may be a saddle. This method missed our own marks against measurements. In r²SCAN+rVV10, dimers' binding on metals had a median error of 47% (0.09 eV; always guessing the measured median gives 34%), too strong in 6 of 14, with the right sign in 10 of 11 changes over 0.1 eV. Lone atoms' binding, nearly all on metals, had a median error of 26% (0.53 eV; always guessing the measured median gives 15%), too strong in 21 of 26, with the right sign in 48 of 62 changes over 0.1 eV. Whether the flat cluster of six is the lower gave the observed wetting in 50 of 59 pairs, and wrongly said 'wets' in 9 and 'does not wet' in 0, while guessing that metals alone are wetted gets 50. No nitride, silica or passivated face was among these. The search can miss a form's lowest cluster, and the slab, its mesh or a sheet's cell can be too small. A search of twice the effort from another seed, on 25 random pairs whose surface mostly stays intact, ended over 0.1 eV lower for 8 of 129 structures and as much higher for 1 (by at most 1.2 eV, or 11% of that one's binding against free atoms). It found 6 forms that the first hadn't, and missed 3. With a denser mesh (and a metal one layer thicker) or a wider sheet, the binding per atom of 12 clusters of four against free atoms moved by at most 0.09 eV (2%). Heaped less flat moved by at most 0.11 eV (10% of its mean size), but for one case whose new search missed the lowest heap, by 2.0 eV."], "members": [{"member": "2 atoms", "r²SCAN+rVV10": 1.19, "PBEsol": 1.3, "rev-vdW-DF2": 1.11, "HSE06+D3(BJ)": 1.1}, {"member": "3 atoms", "note": "Its flat form's atoms differ in height by 1.3 Å, so that form isn't a level layer. Its own record lists doubts.", "r²SCAN+rVV10": 1.49, "PBEsol": 1.67, "rev-vdW-DF2": 1.36}, {"member": "4 atoms", "note": "Its own record lists doubts.", "r²SCAN+rVV10": 1.75, "PBEsol": 2.06, "rev-vdW-DF2": 1.76}, {"member": "5 atoms", "note": "Its own record lists doubts.", "r²SCAN+rVV10": 1.68, "PBEsol": 1.89, "rev-vdW-DF2": 1.54}, {"member": "6 atoms", "note": "Its flat form's atoms differ in height by 1.2 Å, so that form isn't a level layer. Its own record lists doubts.", "r²SCAN+rVV10": 2.26, "PBEsol": 2.49, "rev-vdW-DF2": 2.11}], "agreement": {"margin": 0.05, "all methods": {"on_each_member's_sign": {"agree": 5, "disagree": 0}, "on_each_pair's_order": {"agree": 10, "disagree": 0}}, "PBEsol against r²SCAN+rVV10": {"on_each_member's_sign": {"agree": 5, "disagree": 0}, "on_each_pair's_order": {"agree": 10, "disagree": 0}, "mean_difference": 0.208, "mean_absolute_difference_as_percent_of_the_mean_size": 12.4, "mean_absolute_difference_in_changes_between_members_as_percent_of_their_mean_size": 18.8}, "rev-vdW-DF2 against r²SCAN+rVV10": {"on_each_member's_sign": {"agree": 5, "disagree": 0}, "on_each_pair's_order": {"agree": 10, "disagree": 0}, "mean_difference": -0.098, "mean_absolute_difference_as_percent_of_the_mean_size": 6.1, "mean_absolute_difference_in_changes_between_members_as_percent_of_their_mean_size": 15.8}}}, {"quantity": "heaped less flat, for the whole cluster (positive if flat is lower), in eV", "methods_and_checks": ["Slab DFT in our DFT code, on the lowest flat and heaped clusters that a search with learned potentials and DFT found. Each semilocal method relaxed those, and any hybrid's or VASP's values are single points. A positive binding is a gain. One that breaks or much stretches a bond of the slab counts as reacted, and is used only where no other was found, or where most clusters react. A cluster is heaped if an atom sits on top of others, or stands over 1.2 Å above one and clearly further from the slab, so an upright one counts. Any other is called flat, and can be tilted, puckered or even three-dimensional. Either may be a saddle. This method missed our own marks against measurements. In r²SCAN+rVV10, dimers' binding on metals had a median error of 47% (0.09 eV; always guessing the measured median gives 34%), too strong in 6 of 14, with the right sign in 10 of 11 changes over 0.1 eV. Lone atoms' binding, nearly all on metals, had a median error of 26% (0.53 eV; always guessing the measured median gives 15%), too strong in 21 of 26, with the right sign in 48 of 62 changes over 0.1 eV. Whether the flat cluster of six is the lower gave the observed wetting in 50 of 59 pairs, and wrongly said 'wets' in 9 and 'does not wet' in 0, while guessing that metals alone are wetted gets 50. No nitride, silica or passivated face was among these. The search can miss a form's lowest cluster, and the slab, its mesh or a sheet's cell can be too small. A search of twice the effort from another seed, on 25 random pairs whose surface mostly stays intact, ended over 0.1 eV lower for 8 of 129 structures and as much higher for 1 (by at most 1.2 eV, or 11% of that one's binding against free atoms). It found 6 forms that the first hadn't, and missed 3. With a denser mesh (and a metal one layer thicker) or a wider sheet, the binding per atom of 12 clusters of four against free atoms moved by at most 0.09 eV (2%). Heaped less flat moved by at most 0.11 eV (10% of its mean size), but for one case whose new search missed the lowest heap, by 2.0 eV."], "members": [{"member": "3 atoms", "note": "Its flat form's atoms differ in height by 1.3 Å, so that form isn't a level layer. Its own record lists doubts.", "r²SCAN+rVV10": -0.03, "PBEsol": -0.01, "rev-vdW-DF2": 0.0}, {"member": "4 atoms", "note": "Its own record lists doubts.", "r²SCAN+rVV10": 0.09, "PBEsol": -0.01, "rev-vdW-DF2": 0.08, "HSE06+D3(BJ)": 0.16}, {"member": "5 atoms", "note": "Its own record lists doubts.", "r²SCAN+rVV10": -0.02, "PBEsol": -0.02, "rev-vdW-DF2": 0.02}, {"member": "6 atoms", "note": "Its flat form's atoms differ in height by 1.2 Å, so that form isn't a level layer. Its own record lists doubts.", "r²SCAN+rVV10": -0.41, "PBEsol": -0.35, "rev-vdW-DF2": -0.27, "HSE06+D3(BJ)": -0.25}], "agreement": {"margin": 0.05, "all methods": {"on_each_member's_sign": {"agree": 1, "disagree": 0, "too_close_to_tell": 3}, "on_each_pair's_order": {"agree": 3, "disagree": 0, "too_close_to_tell": 3}}, "PBEsol against r²SCAN+rVV10": {"on_each_member's_sign": {"agree": 1, "disagree": 0, "too_close_to_tell": 3}, "on_each_pair's_order": {"agree": 3, "disagree": 0, "too_close_to_tell": 3}, "mean_difference": -0.005, "mean_absolute_difference_as_percent_of_the_mean_size": 32.7, "mean_absolute_difference_in_changes_between_members_as_percent_of_their_mean_size": 33.1}, "rev-vdW-DF2 against r²SCAN+rVV10": {"on_each_member's_sign": {"agree": 2, "disagree": 0, "too_close_to_tell": 2}, "on_each_pair's_order": {"agree": 5, "disagree": 0, "too_close_to_tell": 1}, "mean_difference": 0.05, "mean_absolute_difference_as_percent_of_the_mean_size": 40.0, "mean_absolute_difference_in_changes_between_members_as_percent_of_their_mean_size": 30.5}, "HSE06+D3(BJ) against r²SCAN+rVV10": {"on_each_member's_sign": {"agree": 2, "disagree": 0}, "on_each_pair's_order": {"agree": 1, "disagree": 0}, "mean_difference": 0.115, "mean_absolute_difference_as_percent_of_the_mean_size": 46.0, "mean_absolute_difference_in_changes_between_members_as_percent_of_their_mean_size": 18.0}}}]}